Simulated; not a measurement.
{"property": "nucleation of a metal on a surface: a small cluster", "metal": "W", "atoms": 2, "substrate": "β-Si₃N₄(0001) with 6.0 Si–H and 6.0 NH per nm²", "series": ["W clusters on β-Si₃N₄(0001) with 6.0 Si–H and 6.0 NH per nm², by the number of atoms", "Clusters of 2 atoms on β-Si₃N₄(0001) with 6.0 Si–H and 6.0 NH per nm², by the metal", "Clusters of 2 W atoms, by the substrate"], "slab": "The slab was cut from the bulk crystal, with five atomic planes. Its lowest layers are held at the bulk's places, and their cut bonds are capped with H. Its top was annealed with the learned potential PET-MAD-S 1.6, and r²SCAN+rVV10 then chose among several forms. Its cell has 141 atoms. The crystal's own narrow channels run straight through the slab, to its held back.", "method": "Plane-wave PAW DFT, with a dipole correction, a 2×2 k-mesh and 0.03 eV of Gaussian smearing, from which the energies are extrapolated to none. r²SCAN+rVV10 (cutoff 510 eV) chose the structures. PBEsol (510 eV) and rev-vdW-DF2 (510 eV) relaxed those again wherever they give a value, with no wider search. All are on r²SCAN+rVV10's lattice. HSE06+D3(BJ) (510 eV) gives single points on r²SCAN+rVV10's structures. In the DFT code each final energy had a search for lower electronic states with collinear spins, which doesn't try every magnetic order. There is no spin–orbit, zero-point or thermal term, and no vibrations were calculated. The free atom is in each method's lowest state, which needn't be the real atom's.", "search": "The learned potentials PET-MAD-S v1.6.0 and PET-OMat-S v1.0.0 (with D3) and a third one relaxed 430 random, grown and altered starts, and any that split or came within 4.3 Å of its periodic image was dropped. r²SCAN+rVV10 at 450 eV on a 1×1 k-mesh shifted off Γ began to relax 8 of their low structures, and went on with 2, of which 1 had the full settings. A potential also chose some of the relaxations' steps, but every structure here ends on DFT's own forces (at most 0.06 eV/Å, or 0.08 in the other relaxed methods).", "definitions": "On the learned potentials most of this metal's clusters break bonds of this surface, so flat and heaped ones aren't compared. The energies are of the lowest structure that was met by relaxing clusters onto the surface, and include any reaction, so the binding against free atoms is only a lower bound. A positive binding is a gain.", "known_errors": "This method missed our own marks against measurements. In r²SCAN+rVV10, dimers' binding on metals had a median error of 47% (0.09 eV; always guessing the measured median gives 34%), too strong in 6 of 14, with the right sign in 10 of 11 changes over 0.1 eV. Lone atoms' binding, nearly all on metals, had a median error of 26% (0.53 eV; always guessing the measured median gives 15%), too strong in 21 of 26, with the right sign in 48 of 62 changes over 0.1 eV. Whether the flat cluster of six is the lower gave the observed wetting in 50 of 59 pairs, and wrongly said 'wets' in 9 and 'does not wet' in 0, while guessing that metals alone are wetted gets 50. No nitride, silica or passivated face was among these. A search of twice the effort from another seed, on 5 random pairs of this sort, ended over 0.1 eV lower for 3 of 10 structures and as much higher for 1 (by at most 0.6 eV, or 4% of that one's binding against free atoms).", "doubts": ["Some of these results are doubtful; see the notes after them."], "energies_eV": {"energy per atom over the bulk metal": {"r²SCAN+rVV10": 4.3, "PBEsol": 4.05, "rev-vdW-DF2": 3.99}, "binding per atom, against free atoms": {"r²SCAN+rVV10": 4.05, "PBEsol": 5.1, "rev-vdW-DF2": 4.74, "HSE06+D3(BJ)": 4.13}}, "structures_in_r²SCAN+rVV10": {"surface_cell_ang": [[13.16, 0.0], [-6.58, 11.4]], "lowest": {"shape": "a line", "distances_between_neighbours_ang": [2.22], "each_atom's_nearest_in_the_slab_ang": ["H 1.83, N 2.28, Si 2.43", "H 1.75, H 1.96, N 2.24"], "heights_over_the_clean_slab's_highest_atom_but_H_ang": [1.56, 1.59], "slab_bonds_parted": {"H–Si": 2}, "largest_move_of_a_slab_atom_but_H_ang": 0.23, "bader_charge_e": 1.33, "atoms'_Hirshfeld_moments_muB": [-1.1, 1.1], "moment_of_the_cell_muB": 0.0, "highest_filled_and_lowest_empty_level_on_the_mesh_from_the_vacuum_eV": [-4.38, -2.64], "binding_within_the_cluster_lifted_off_and_frozen_eV": 3.66, "binding_of_that_frozen_cluster_to_the_slab_eV": 4.44, "distance_to_its_periodic_image_ang": 11.2, "atoms_from_its_middle_ang": ["W -0.91 -0.64 -0.02", "W 0.91 0.64 0.02"], "nearest_slab_atoms_ang": ["H 0.48 1.97 1.06", "H 0.27 -0.60 1.39", "N 1.85 -0.39 -1.73", "N -2.47 -0.69 -1.68", "Si 0.59 -1.69 -1.60", "H -3.11 -1.34 -1.22", "Si 0.97 2.68 -1.61", "H 2.75 -0.68 -1.35", "H -2.70 1.66 -0.54", "Si -3.20 0.93 -1.74", "N -0.26 -1.68 -3.17"]}}, "states_in_HSE06+D3(BJ)": {"lowest": {"moment_of_the_cell_muB": 0.0, "highest_filled_and_lowest_empty_level_on_the_mesh_from_the_vacuum_eV": [-4.73, -2.33]}, "clean slab": {"band_edges_from_the_vacuum_on_a_3x3_mesh_through_Gamma_eV": [-5.73, -0.74]}}, "lone_adatom": {"in_r²SCAN+rVV10": {"each_atom's_nearest_in_the_slab_ang": ["H 1.68, H 1.68, N 2.37, N 2.46, N 2.46, Si 2.58, Si 2.61"], "heights_over_the_clean_slab's_highest_atom_but_H_ang": [0.61], "slab_bonds_parted": {"H–Si": 2}, "largest_move_of_a_slab_atom_but_H_ang": 0.22, "bader_charge_e": 1.1, "atoms'_Hirshfeld_moments_muB": [0.0], "moment_of_the_cell_muB": 0.0, "highest_filled_and_lowest_empty_level_on_the_mesh_from_the_vacuum_eV": [-3.76, -1.72]}}, "free_atom's_unpaired_electrons": {"r²SCAN+rVV10": 6.0, "PBEsol": 6.0, "rev-vdW-DF2": 6.0, "HSE06+D3(BJ)": 6.0}, "bulk_metal_cohesive_energy_eV": {"r²SCAN+rVV10": 8.35, "PBEsol": 9.14, "rev-vdW-DF2": 8.73}, "clean_slab_in_r²SCAN+rVV10": {"band_edges_from_the_vacuum_on_a_3x3_mesh_through_Gamma_eV": [-5.17, -0.59]}, "notes_on_the_results": {"doubts": ["Where a surface reacts, a wider search often finds a lower lone adatom, and this one has had none. So no binding of a lone adatom, or against one, is given.", "On the learned potentials, bonds of the slab parted under 90% of the clusters of four that were let down on it. Such structures are many, so a lower one may well have been missed, for the lone adatom too."]}, "run_times": ["relaxations with a learned potential, and not DFT, 3 runs (142 to 143 atoms): 6 to 17 s each on one shared H100.", "search for a cluster's structures on the learned potential PET-MAD-S v1.6.0, 2 runs (142 to 143 atoms): 868 to 1,900 s each on 8 vCPUs (AMD EPYC, Intel Xeon).", "search for a cluster's structures on the learned potential PET-OMat-S v1.0.0, 2 runs (142 to 143 atoms): 555 to 1,468 s each on 8 vCPUs (AMD EPYC).", "r²SCAN+rVV10 points of a first look at a cluster, in the DFT code, 10 runs (142 to 143 atoms): 188 to 512 s each on 8 vCPUs (AMD EPYC, AMD EPYC 9755, Intel Xeon).", "r²SCAN+rVV10 points of a first look at a cluster (first steps chosen on PET-MAD-S v1.6.0, corrected to them), in the DFT code, 2 runs (142 to 143 atoms): 316 to 451 s each on 8 vCPUs (AMD EPYC, AMD EPYC 9755).", "r²SCAN+rVV10 points of a first look at a cluster (first steps chosen on PET-OMat-S v1.0.0, corrected to them), in the DFT code, 4 runs (142 to 143 atoms): 238 to 1,399 s each on 8 vCPUs (AMD EPYC, AMD EPYC 9755, Intel Xeon).", "r²SCAN+rVV10 points that relax a cluster (first steps chosen on PET-MAD-S v1.6.0, corrected to them), in the DFT code, 2 runs (142 to 143 atoms): 243 to 351 s each on 8 vCPUs (AMD EPYC 9755, Intel Xeon).", "r²SCAN+rVV10 points that relax a cluster (first steps chosen on PET-OMat-S v1.0.0, corrected to them), in the DFT code, 3 runs (142 to 143 atoms): 302 to 508 s each on 8 vCPUs (AMD EPYC 9755, Intel Xeon).", "r²SCAN+rVV10 points that relax a cluster, with the search for lower states (first steps chosen on PET-MAD-S v1.6.0, corrected to them), in the DFT code, 2 runs (142 to 143 atoms): 281 to 984 s each on 16 vCPUs (AMD EPYC, AMD EPYC 9755).", "PBEsol points that relax a cluster, with the search for lower states (first steps chosen on PET-MAD-S v1.6.0, corrected to them), in the DFT code (143 atoms): 610 s on 16 vCPUs (Intel Xeon).", "rev-vdW-DF2 points that relax a cluster, with the search for lower states (first steps chosen on PET-MAD-S v1.6.0, corrected to them), in the DFT code (143 atoms): 252 s on 16 vCPUs (AMD EPYC).", "HSE06+D3(BJ) single point of a cluster on its slab, with the search for lower states, in the DFT code, 2 runs (142 to 143 atoms): 934 to 1,334 s each on 32 vCPUs (AMD EPYC, AMD EPYC 9755).", "r²SCAN+rVV10 single points of a cluster lifted off its slab, with the search for lower states, in the DFT code (2 atoms): 130 s on 8 vCPUs (Intel Xeon).", "r²SCAN+rVV10 relaxation of a clean slab (141 atoms): 201 s on 16 vCPUs (Intel Xeon).", "test of whether clusters break a slab's bonds, on the learned potential PET-MAD-S v1.6.0 (145 atoms): 657 s on 4 vCPUs (AMD EPYC).", "test of whether clusters break a slab's bonds, on the learned potential PET-OMat-S v1.0.0 (145 atoms): 426 s on 4 vCPUs (AMD EPYC).", "drawing of a cluster's random starts, 5 runs (142 to 144 atoms): 2 to 3 s each on 4 vCPUs (AMD EPYC, Intel Xeon).", "r²SCAN+rVV10 points that relax a cluster, with the search for lower states (first steps chosen on PET-OMat-S v1.0.0, corrected to them), in the DFT code (142 atoms): 388 s on 16 vCPUs (AMD EPYC).", "PBEsol relaxation of a clean slab, 2 runs (141 atoms): 36 to 165 s each on 16 vCPUs (Intel Xeon, Intel Xeon 6975P-C).", "PBEsol points that relax a cluster, with the search for lower states (first steps chosen on PET-OMat-S v1.0.0, corrected to them), in the DFT code (142 atoms): 171 s on 16 vCPUs (AMD EPYC).", "rev-vdW-DF2 relaxation of a clean slab, 2 runs (141 atoms): 58 to 179 s each on 16 vCPUs (Intel Xeon, Intel Xeon 6975P-C).", "rev-vdW-DF2 points that relax a cluster, with the search for lower states (first steps chosen on PET-OMat-S v1.0.0, corrected to them), in the DFT code (142 atoms): 203 s on 16 vCPUs (AMD EPYC).", "r²SCAN+rVV10 single point of a clean slab, with the search for lower states, in the DFT code (141 atoms): 161 s on 16 vCPUs (AMD EPYC).", "r²SCAN+rVV10 states of a free atom in the DFT code (1 atoms): 32 s on 8 vCPUs (AMD EPYC).", "r²SCAN+rVV10 relaxation of a bulk metal in the DFT code (1 atoms): 8 s on 8 vCPUs (AMD EPYC).", "r²SCAN+rVV10 single point of a clean slab, for its band edges, in the DFT code (141 atoms): 15 s on 32 vCPUs (AMD EPYC).", "PBEsol single point of a clean slab, with the search for lower states, in the DFT code (141 atoms): 140 s on 16 vCPUs (AMD EPYC 9755).", "PBEsol states of a free atom in the DFT code (1 atoms): 14 s on 8 vCPUs (AMD EPYC).", "PBEsol relaxation of a bulk metal in the DFT code (1 atoms): 8 s on 8 vCPUs (AMD EPYC).", "rev-vdW-DF2 single point of a clean slab, with the search for lower states, in the DFT code (141 atoms): 79 s on 16 vCPUs (AMD EPYC).", "rev-vdW-DF2 states of a free atom in the DFT code (1 atoms): 27 s on 8 vCPUs (AMD EPYC).", "rev-vdW-DF2 relaxation of a bulk metal in the DFT code (1 atoms): 9 s on 8 vCPUs (AMD EPYC).", "HSE06+D3(BJ) single point of a clean slab, with the search for lower states, in the DFT code (141 atoms): 1,801 s on 32 vCPUs (AMD EPYC 9755).", "HSE06+D3(BJ) states of a free atom in the DFT code (1 atoms): 36 s on 8 vCPUs (AMD EPYC).", "HSE06+D3(BJ) single point of a clean slab, for its band edges, in the DFT code (141 atoms): 171 s on 32 vCPUs (AMD EPYC 9755)."]}